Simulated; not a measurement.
{"material": "amorphous As₃₈Ge₁₃Te₄₉", "family": "chalcogenide glasses", "design": {"Ge": 13, "As": 38, "Sb": 0, "Si": 0, "Ga": 0, "chalcogens": {"Te": 100}}, "nominal_atomic_percent": {"As": 38, "Ge": 13, "Te": 49.0}, "method": "One small cell of this glass, which a learned potential quenched from the melt. r²SCAN-D3 in the DFT code relaxed the atoms without spin, in a cell whose volume the potential had set, and HSE06 was run on the result. A gap lies between a cell's highest filled and lowest empty levels at Γ. The gap without tail states leaves about four orbitals per hundred atoms out of each band. The formation energy is from the elements' crystals, with no correction. The quench is many orders of magnitude faster than any real melt's, and the glass has no hydrogen or pores, so a deposited film may be denser or lighter. This composition may crystallise or unmix when it is really melted. In tests r²SCAN-D3 lowered the potential's resting cells by 20 to 75 meV/atom, so the potential's structures are approximate.", "check_against_measurements": "None of these values has been checked against measurements.", "atoms_in_the_cell": {"As": 30, "Ge": 10, "Te": 38}, "shows_crystalline_order": false, "formation_energy_ev_per_atom": 0.086, "r2scan_gap_ev": 0.431, "r2scan_gap_without_tail_states_ev": 1.065, "hse06_gap_ev": 0.645, "hse06_gap_without_tail_states_ev": 1.41, "relaxation": {"converged": true, "steps": 11, "energy_change_ev": -1.879, "largest_force_left_ev_per_angstrom": 0.05}, "structure_from_the_learned_potential": {"cubic_cell_side_angstrom": 13.595, "positions_angstrom": {"As": [[3.669, 7.506, 3.086], [12.106, 1.162, 3.261], [9.038, 2.719, 1.746], [1.299, 1.055, 0.662], [8.626, 10.512, 1.988], [12.056, 9.522, 9.873], [12.311, 6.142, 10.996], [11.19, 1.48, 8.648], [6.368, 9.42, 1.961], [2.002, 13.547, 12.111], [12.903, 6.799, 2.486], [4.356, 4.926, 8.953], [12.003, 10.375, 3.95], [13.575, 7.264, 4.852], [4.098, 11.535, 10.288], [3.876, 11.344, 4.639], [0.633, 9.623, 4.826], [12.25, 1.502, 10.922], [7.219, 11.453, 11.734], [5.128, 8.216, 4.967], [12.216, 12.816, 8.476], [6.112, 10.397, 4.263], [11.736, 12.693, 10.952], [2.975, 11.579, 2.343], [8.503, 1.16, 4.97], [9.734, 0.589, 2.844], [12.459, 0.499, 0.839], [1.132, 1.837, 10.702], [2.256, 6.26, 4.739], [0.696, 9.708, 10.987]], "Ge": [[4.774, 10.901, 0.803], [7.251, 6.836, 4.8], [5.09, 4.412, 12.698], [2.061, 9.356, 2.835], [0.188, 11.888, 12.02], [10.654, 2.965, 12.184], [4.468, 0.113, 5.003], [3.329, 3.165, 3.074], [6.884, 12.558, 7.952], [9.621, 7.373, 4.285]], "Te": [[10.13, 4.769, 10.425], [8.789, 12.432, 6.149], [8.525, 1.722, 12.943], [7.288, 5.553, 7.087], [1.079, 0.131, 8.197], [4.722, 2.538, 0.916], [2.237, 5.858, 10.248], [12.511, 12.775, 4.954], [7.295, 5.811, 12.923], [5.725, 10.295, 8.562], [10.699, 4.915, 4.239], [12.803, 7.305, 8.7], [1.227, 4.659, 2.536], [10.911, 4.779, 6.961], [12.983, 2.895, 7.346], [9.917, 8.199, 1.849], [3.83, 9.739, 12.241], [5.068, 2.952, 10.544], [5.935, 12.996, 13.454], [6.425, 0.713, 3.394], [10.648, 9.115, 5.921], [8.075, 13.385, 10.123], [5.014, 0.72, 7.474], [8.504, 7.489, 8.666], [9.402, 11.193, 13.17], [11.031, 8.266, 11.945], [1.002, 3.349, 13.033], [3.247, 6.254, 12.778], [2.182, 1.175, 4.289], [0.656, 8.385, 0.865], [12.976, 11.502, 0.887], [11.335, 3.805, 0.937], [1.882, 10.862, 8.923], [2.922, 3.53, 7.244], [6.63, 7.428, 10.748], [3.296, 7.816, 6.831], [4.881, 4.111, 4.992], [6.625, 5.156, 2.923]]}}, "structure_relaxed_by_dft": {"cubic_cell_side_angstrom": 13.595, "positions_angstrom": {"As": [[3.817, 7.623, 3.013], [12.163, 1.15, 3.292], [9.169, 2.832, 1.768], [1.221, 0.986, 0.674], [8.741, 10.621, 2.028], [12.012, 9.36, 10.161], [12.034, 5.842, 10.796], [11.276, 1.144, 8.494], [6.404, 9.756, 2.126], [1.886, 13.449, 12.129], [12.917, 6.886, 2.795], [4.223, 4.864, 8.804], [12.256, 10.356, 4.015], [0.198, 7.349, 5.035], [3.893, 11.367, 10.295], [3.897, 11.504, 4.739], [0.82, 9.686, 5.044], [12.263, 1.22, 10.792], [7.107, 11.498, 11.755], [5.267, 8.312, 4.914], [12.486, 12.532, 8.39], [6.168, 10.592, 4.452], [11.785, 12.413, 10.81], [2.958, 11.755, 2.466], [8.521, 1.296, 4.976], [9.792, 0.623, 2.91], [12.385, 0.505, 0.863], [1.136, 1.679, 10.623], [2.473, 6.365, 4.681], [0.637, 9.393, 11.323]], "Ge": [[4.795, 11.193, 0.895], [7.332, 6.827, 4.89], [4.53, 4.628, 12.56], [2.152, 9.472, 2.961], [0.135, 11.703, 12.107], [10.739, 2.703, 12.168], [4.592, 0.255, 5.002], [3.423, 3.403, 2.997], [6.948, 12.682, 7.958], [9.686, 7.518, 4.456]], "Te": [[9.922, 4.357, 10.354], [8.98, 12.618, 6.233], [8.506, 1.776, 13.061], [7.385, 5.434, 7.083], [1.243, 0.093, 8.197], [4.893, 2.841, 0.908], [1.849, 5.618, 9.6], [12.863, 12.77, 4.899], [6.678, 6.099, 12.849], [5.629, 10.412, 8.425], [10.832, 5.09, 4.376], [12.05, 7.196, 8.519], [1.524, 5.022, 2.266], [10.82, 4.422, 7.112], [13.108, 2.551, 7.292], [9.822, 8.182, 1.933], [3.95, 9.704, 12.442], [4.599, 2.919, 10.593], [5.76, 13.22, 13.218], [6.579, 0.562, 3.34], [10.737, 9.354, 5.99], [8.214, 13.29, 10.171], [5.252, 1.028, 7.425], [8.39, 7.267, 8.916], [9.366, 11.201, 13.117], [10.857, 7.905, 11.991], [1.028, 3.27, 13.003], [2.541, 6.352, 12.158], [2.355, 1.352, 4.173], [0.606, 8.462, 1.121], [12.82, 11.497, 0.984], [11.559, 3.744, 0.832], [1.912, 10.076, 9.155], [2.964, 3.448, 6.965], [6.341, 7.796, 10.692], [3.602, 7.808, 6.85], [4.982, 4.39, 4.872], [6.902, 5.308, 2.866]]}}, "run_times": ["a learned potential's quench at 0.5 K/ps in LAMMPS, 4 melts to a run, 4 runs (400 atoms): 4,374 to 6,555 s each on 4 vCPUs (AMD EPYC, Intel Xeon).", "a learned potential's quench of 6 small cells in LAMMPS (79 atoms): 170 s on 4 vCPUs (Intel Xeon).", "r²SCAN-D3 relaxation, 6 runs (78 to 80 atoms): 113 to 509 s each on 16 vCPUs (AMD EPYC, Intel Xeon).", "r²SCAN-D3 single point, 6 runs (78 to 80 atoms): 14 to 33 s each on 16 vCPUs (AMD EPYC, Intel Xeon).", "HSE06 single point, 6 runs (78 to 80 atoms): 34 to 54 s each on 16 vCPUs (AMD EPYC, Intel Xeon)."]}